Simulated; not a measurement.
{"formula": "Y4MnOS6", "space_group": "P6_3mc", "property": "magnetic ground state among collinear orders", "method": {"name": "r²SCAN", "program": "dft", "known_error": "On insulators without a U in our tests, it told rightly whether a magnet has a net moment or is an antiferromagnet in 124 of 135, missed measured ordered moments by 0.4 μB on average, and gave an order to 9 of 22 that really have none. Its competing phases and elements may have used one too. Put on one zero, their energies agreed within 0.13 meV per atom in nine of ten, but about one magnetic run in fifty ended in another state."}, "notes": ["The moments are spins alone, and a site's is that within a sphere whose radius is about 0.4 of its atom's shortest bond."], "caution": "Some of these results are doubtful; see the notes after them.", "structure": {"cell": {"a": 9.089, "c": 6.547}, "sites": [["Y", "2b", "1/3", "2/3", 0], ["Y", "6c", 0.2001, 0.7999, 0.4685], ["Mn", "2a", 0, 0, 0.2978], ["O", "2b", "1/3", "2/3", 0.3418], ["S", "6c", 0.1274, 0.8726, 0.0728], ["S", "6c", 0.4663, 0.5337, 0.745]], "relaxed_in": "r²SCAN", "starting_structure": "a guess, made by putting other elements into another crystal's structure, and relaxing or resizing it with learned potentials"}, "values": {"magnetic_order": "antiferromagnetic", "kind_of_order_is_decided_in_this_method": true, "net_moment_μB_per_formula_unit": 0.0, "site_moments_μB": {"Mn": [4.21, -4.21]}, "list_of_orders": [{"order": "spins opposed in all of the Mn–Mn pairs at 3.28 Å and 2/3 at 9.09 Å", "energy_meV_per_magnetic_atom": -52}, {"order": "the ground state's order (spins opposed in all of the Mn–Mn pairs at 3.28 Å and none at 9.09 Å)", "energy_meV_per_magnetic_atom": -52}, {"order": "spins opposed in half of the Mn–Mn pairs at 3.28 Å and none at 9.09 Å", "energy_meV_per_magnetic_atom": -28}, {"order": "spins opposed in half of the Mn–Mn pairs at 3.28 Å and 2/3 at 9.09 Å", "energy_meV_per_magnetic_atom": -28}, {"order": "parallel spins", "energy_meV_per_magnetic_atom": 0}]}, "ground_state": {"method": "r²SCAN", "program": "dft", "energy_above_hull_meV_per_atom": 53}, "notes_on_the_results": {"notes": ["By their coarse meshes of k-points, the list's energies can be several meV off.", "Spins are opposed in all of the Mn–Mn pairs at 3.27 Å. The spins form alternating (001) layers, 3.3 Å apart.", "This is the lowest state found from six collinear starts. The list's distances and energies, per Mn, are from rougher runs with fewer k-points, on the structure relaxed from parallel spins. With the two compared states relaxed and with the full k-points, this state lies 53 meV per Mn below parallel spins. The order that is lowest in the list has no final run to set against this one, so the pattern of the opposed spins is in doubt. The list leaves out further states, from −0.5 up.", "Without a U, the gap in r²SCAN of a compound with moments on an open d shell can be several times too narrow."]}}